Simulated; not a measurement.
{"reaction": "Hf(CH3O)3Cp + Si(NH2)4 → Hf(NHSi(NH2)3)(CH3O)2Cp + CH3OH", "site": "Si(NH2)4 stands for an amino group. The surface is silicon nitride.", "what": "Exchange. It breaks Hf–O and H–N, and makes Hf–N and H–O.", "abbreviations": {"Cp": "cyclopentadienyl, C5H5"}, "about": "In area-selective deposition, unwanted growth often starts at a few sites or flaws of the surface that should stay bare. This is one first reaction at such a site, of a precursor, a fragment of one, an inhibitor, a co-reactant or a by-product. The second reactant is a small molecule that stands for one site of a surface, and its other groups only cap the bonds that would go on into the solid. It's free in the gas, so it lacks the solid's stiffness, crowding and neighbouring sites, and a cap that bends round and binds can set a value or a trend. Each molecule is taken as a monomer, though some dimerise, as many of Al's do. The entropies and rates are those of two free molecules, so they don't give a chance of sticking to a surface. The reaction was listed by rule, so the same pair may react faster in another way, and its molecules may never have been made. A complex may be held by a cap, and needn't be the lowest. Formulas show which atoms were joined at the start, and no multiple bonds.", "method": {"program": "PySCF 2.15.1, in Gaussian basis sets with density fitting. Elements beyond Kr have scalar-relativistic core potentials, and lighter ones no relativity.", "search": "The learned potential OrbMol-v2 searched each molecule's shapes, conformers and spins. It sought the path from random guesses with the bonds half made, and by drawing the free molecules together, and followed each saddle down on both sides. Isomers of one complex are taken to interconvert freely.", "structures": "The lowest few forms of each molecule and the lowest path's saddles were relaxed in ωB97X-D3(BJ), in def2-TZVP with def2-SVP on C and H. So were that path's intermediates, and the reactants' complex and the deepest one where the potential binds them by over 34 kJ/mol, in one whole spin. That functional also gave the harmonic vibrations (by finite differences), the dipoles, the Mayer bond orders and the Hirshfeld charges, whose free atoms are spherical, spin-restricted Hartree–Fock ones.", "energies": "Single points on those structures in def2-TZVPD, with no counterpoise correction. ωB97M-V is the main method, and each molecule has the spin that is lowest in it. Open shells are unrestricted, and so is a singlet saddle, pair's complex or molecule with a partly filled d shell, where ωB97X-D3(BJ) finds that lower. Those states were tested for stability only in that functional, from which the others start. The d⁰ molecules of Cr, Ru and Os were tested too, unless a doubt says otherwise, but are taken as open shells only where all four functionals prefer that by 8 kJ/mol or more, since exact exchange favours it. Other singlet molecules are restricted and untested. r²SCAN has no exact exchange, and usually puts barriers too low. Spin–orbit coupling is left out, but for the levels of free O, OH and halogen atoms, which are from separate first-order PBE0 runs in our DFT code.", "thermal_terms": "Ideal gases at 1 bar, of rigid rotors with unscaled harmonic vibrations, each in one conformer. The entropy of modes under about 100 cm⁻¹ is damped by Grimme's formula. All the methods share these terms.", "rates": "Transition-state theory from the free reactants over each saddle, with Eckart's tunnelling. That is in series with their meeting, as hard spheres 5 Å across, and with the products' parting, by detailed balance with such a meeting (or for a single product, with its falling apart at kT/h). They're forward rates, in the limit of high pressure, with any complex in a steady state. An error of 10 kJ/mol changes one eightfold at 300 °C. The shared entropies' error can be tenfold too, and isn't in the spread."}, "known_errors": ["Against measurements on small molecules, ωB97M-V missed three of our five marks. Its reaction enthalpies are off by 7 kJ/mol on average (8%) in 27 cases with no transition metal, which passed, and by 20 (24%) in 14 with one, which missed. Its 16 rates of abstraction are off threefold on average, which passed. Its 12 other rates are off twentyfold, and their changes between like cases by 106%, which missed. The worst are its only two of transition metals: Ti(NMe2)4 with NH3 is ten million times too slow, for no known reason, and Fe(CO)4 with H2, which changes spin, 20,000 times too fast. Its 20 activation energies are off by 7 kJ/mol (42%), which missed. In that order CCSD(T), which lacks that Ti case, is off by 6%, 16%, elevenfold, eightfold and 21%. Four more cases have no calculated rate. Nearly all the rates are of silanes and germanes, and none is of Mo, W, Ru, Rh or Ir, nor of an exchange between centres, a silylation, an addition to an oxo or a transfer of O.", "In 47 random cases with a rate, most of them small, a separate search from other random starts gave one over ten times higher in 1 (2%), by 300,000 times, and over ten times lower in 2.", "DFT refines only the potential's lowest saddle for a stage, unless that fails. ", "No site's model was checked against a measurement on a surface. So a small difference between two sites may be chance."], "molecules": {"Hf(CH3O)3Cp": {"spin": "singlet", "reacting_bonds": ["Hf–O 1.94 Å, order 1.02"], "charges_e": ["Hf +0.73"], "dipole_D": 1.52, "symmetry_number": 1}, "Si(NH2)4": {"spin": "singlet", "reacting_bonds": ["H–N 1.01 Å, order 0.95"], "dipole_D": 0.01, "symmetry_number": 4}, "Hf(NHSi(NH2)3)(CH3O)2Cp": {"spin": "singlet", "reacting_bonds": ["Hf–N 2.11 Å, order 0.87"], "charges_e": ["Hf +0.66"], "dipole_D": 1.03, "symmetry_number": 1}, "CH3OH": {"spin": "singlet", "reacting_bonds": ["H–O 0.96 Å, order 0.98"], "dipole_D": 1.78, "symmetry_number": 1}}, "reaction_enthalpy_at_298_K_kJ_mol": {"ωB97M-V": 28.5, "PW6B95-D3(BJ)": 27.3, "PBE0-D3(BJ)": 30.0, "r²SCAN-D4": 35.2, "range": "7.9 kJ/mol, 26% of their mean size", "signs": "agree"}, "of_which_zero_point_kJ_mol": 4.9, "reaction_entropy_at_298_K_J_mol_K": -38.7, "ωB97M-V_reaction_free_energy_at_1_bar_kJ_mol": {"100 °C": 42.0, "200 °C": 44.3, "300 °C": 46.5, "400 °C": 48.5}, "paths": [{"whole_spin": "singlet", "tries": 224, "path": "The lowest found. A lower one may exist.", "stages": [{"saddle_between": "the reactants' complex and the products' complex, by descents on the potential, whose saddle is like this one", "imaginary_mode_cm-1": "857i", "enthalpy_over_the_free_reactants_at_298_K_kJ_mol": {"ωB97M-V": -8.2, "PW6B95-D3(BJ)": -5.7, "PBE0-D3(BJ)": -6.3, "r²SCAN-D4": -8.8, "range": "3.1 kJ/mol, of values near zero", "signs": "agree"}, "of_which_zero_point_kJ_mol": 0.4, "entropy_at_298_K_J_mol_K": -223.9, "parting": ["Hf–O 2.30 Å, order 0.48", "H–N 1.34 Å, order 0.35"], "forming": ["Hf–N 2.35 Å, order 0.53", "H–O 1.16 Å, order 0.53"], "other_bonds_between_the_two": ["Hf–N 2.40 Å, order 0.42"], "charge_on_the_first_reactants_atoms_e": -0.1, "structure_Å": "Hf 0.00 0.00 0.00; C 0.91 -2.16 2.23; H 1.07 -1.43 3.05; H 1.91 -2.53 1.92; H 0.38 -3.03 2.67; O 0.21 -1.63 1.16; C -2.14 1.18 -2.28; H -1.60 0.47 -2.94; H -2.32 2.11 -2.85; H -3.13 0.74 -2.04; O -1.40 1.44 -1.12; C 1.32 -0.38 -2.90; H 2.35 -0.79 -2.82; H 1.41 0.71 -3.09; H 0.87 -0.83 -3.81; O 0.56 -0.67 -1.78; C 2.31 1.07 -0.13; H 3.00 0.70 -0.89; C 2.19 0.56 1.18; H 2.76 -0.26 1.60; C 1.16 1.29 1.84; H 0.81 1.12 2.86; C 0.66 2.25 0.93; H -0.15 2.95 1.11; C 1.37 2.11 -0.29; H 1.18 2.68 -1.20; N -1.88 -1.41 -0.47; H -1.50 -2.35 -0.40; H -2.27 -1.29 -1.39; Si -2.82 -0.84 0.92; N -2.72 -2.06 2.10; H -3.36 -2.06 2.88; H -1.81 -2.40 2.36; N -1.99 0.64 1.08; H -1.94 1.27 -0.11; H -2.07 1.19 1.91; N -4.49 -0.59 0.62; H -4.85 0.30 0.33; H -5.16 -1.34 0.54"}], "lowest_complexes_found": [{"what": "the reactants' complex", "enthalpy_over_the_free_reactants_at_298_K_kJ_mol": {"ωB97M-V": -59.2, "PW6B95-D3(BJ)": -53.9, "PBE0-D3(BJ)": -47.0, "r²SCAN-D4": -49.7, "range": "12.2 kJ/mol, 23% of their mean size", "signs": "agree"}, "entropy_at_298_K_J_mol_K": -206.8, "parting": ["Hf–O 2.07 Å, order 0.88", "H–N 1.01 Å, order 0.91"], "forming": ["Hf–N 2.41 Å, order 0.36", "H–O 2.43 Å, order 0.00"], "other_bonds_between_the_two": ["Hf–N 2.45 Å, order 0.34"], "charge_on_the_first_reactants_atoms_e": -0.34}]}], "rates": {"°C": [100, 200, 300, 400], "log10_rate_constant_cm3_per_molecule_and_s": {"ωB97M-V": [-16.9, -16.8, -16.7, -16.6], "PW6B95-D3(BJ)": [-17.2, -17.1, -16.9, -16.8], "PBE0-D3(BJ)": [-17.1, -17.0, -16.9, -16.7], "r²SCAN-D4": [-16.9, -16.7, -16.6, -16.5], "range": [0.3, 0.4, 0.3, 0.3]}, "ωB97M-V_log10_chance_per_collision": [-7.3, -7.3, -7.2, -7.1], "ωB97M-V_limited_at_300_°C_by": "a saddle", "ωB97M-V_tunnelling_factor_at_the_highest_saddle": [1.0, 1.0, 1.0, 1.0]}, "doubts": ["Some of these results are doubtful; see the notes after them."], "notes_on_the_results": {"doubts": ["In the product the new group has bent back and binds the metal again (Hf–N 2.40 Å, order 0.35), which lowers its enthalpy and entropy. A surface may not allow that, unless it's by a neighbouring group of the site itself.", "The highest saddle is also held by another of the model's groups (Hf–N 2.40 Å, order 0.42). Unless that is a neighbouring group of the site itself, a surface may not offer it, so the saddle may lie too low.", "Its highest saddle lies below the free reactants in electronic energy, where transition-state theory overstates the rate. No barrier was sought on the way into the complex before it."]}, "run_times": ["search over shapes, conformers and spins, with the learned potential OrbMol-v2, 2 runs (26 to 33 atoms): 138 to 318 s each on 16 vCPUs (AMD EPYC).", "ωB97X-D3(BJ) relaxations and vibrations, and single points in four functionals, in PySCF (26 atoms): 2,390 s on 16 vCPUs (AMD EPYC).", "search over shapes, conformers and spins, with the learned potential OrbMol-v2, 2 runs (6 to 13 atoms): 12 to 44 s each on 4 vCPUs (AMD EPYC).", "ωB97X-D3(BJ) relaxations and vibrations, and single points in four functionals, in PySCF (13 atoms): 249 s on 8 vCPUs (AMD EPYC).", "ωB97X-D3(BJ) relaxations and vibrations, and single points in four functionals, in PySCF (33 atoms): 3,721 s on 32 vCPUs (AMD EPYC).", "ωB97X-D3(BJ) relaxations and vibrations, and single points in four functionals, in PySCF (6 atoms): 31 s on 4 vCPUs (AMD EPYC).", "search for a reaction's path, with the learned potential OrbMol-v2, 2 runs (39 atoms): 2,838 to 2,933 s each on 16 vCPUs (AMD EPYC).", "ωB97X-D3(BJ) saddle search and vibrations, and single points in four functionals, in PySCF (39 atoms): 9,118 s on 32 vCPUs (AMD EPYC).", "ωB97X-D3(BJ) relaxation of a complex, its vibrations, and single points in four functionals, in PySCF (39 atoms): 10,289 s on 32 vCPUs (AMD EPYC)."]}